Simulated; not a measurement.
{"material": "P4/nmm BaHBr(001) on I4/mmm Sr₂TiO₄(001)", "family": "junctions of semiconductors and insulators", "design": {"substrate": "Sr2TiO4", "film": "BaHBr", "fit": 1}, "method": "One abrupt interface between two stoichiometric slabs in vacuum, at 0 K, with the film strained to the substrate. Indices are on the axes of each space group's standard setting. Each crystal was relaxed beforehand in r²SCAN+rVV10 in VASP. The learned potential PET-MAD ranked its faces and endings, and with D3 chose the arrangement, and but for magnetic metals and some other magnets set the film's thinning and inner displacements and each slab's far face, which DFT holds as they are. r²SCAN+rVV10 in our DFT code (PAW, 480 eV, dipole correction) relaxed up to 6 Å on each side of the interface, and the same atoms of each slab alone, for up to three pairs of endings. The values are those of the pair with the highest work of separation less the cost of its two cuts, which is the potential's less what the bare slabs gain in DFT. Band edges are those of the unstrained bulk crystals in HSE06, plus any spin–orbit shift from r²SCAN in VASP, lined up by the atoms' potentials in each slab's middle, and followed to the interface along any field there.", "check_against_measurements": {"summary": "The valence offsets were compared with published measurements on 103 pairs, whatever face was measured, and the conduction offsets on 40, many of them derived from measured gaps. They were 0.91 and 0.93 eV off (root mean square). Half of the valence offsets were within 0.38 eV, but 19 missed by over 1 eV, and the worst by 3.9 eV. Sorted afterwards, those with a face that is said to be made neutral by a partly filled plane, or with a warning of a field, did no better than predicting no change, and those with a gap of over 6 eV were about 1.2 eV off. The work and the dipole are unchecked. About a fifth of the library was added after this comparison: most of its magnets, ordered alloys and semimetals, every crystal of over 24 atoms, and those with Pr, Nd or a noble gas.", "properties": {"valence offset": {"bar": "missed, with a mean error in a change of 0.92 eV, against a bar of 0.35 and 1.76 for predicting no change", "least_change_taken_as_resolved": "0.95 eV"}, "conduction offset": {"bar": "missed, with a mean error in a change of 0.70 eV, against a bar of 0.35 and 1.42 for predicting no change", "least_change_taken_as_resolved": "0.95 eV"}}}, "known_limit": "Our DFT code often warns that a k-mesh, which is shifted off Γ, lacks the crystal's symmetry. For 107 bulk crystals with that warning, the HSE06 gaps were within 0.1 eV of VASP's. Its effect on the slabs is untested.", "warnings": ["Nothing tests how far the two crystals would react in time, or whether this interface could be grown. Other faces, endings or oxygen contents can give very different values."], "substrate": {"formula": "Sr2TiO4", "space_group": "I4/mmm", "lattice_lengths_A": [3.881, 3.881, 12.579], "face": "(001)", "cells_in_the_ending": 1, "outer_planes_before_relaxing": "SrO, TiO₂ at 2.0 Å", "on_the_relaxed_bare_face": "each element's outermost atom lies at a depth of 0.0 Å for O, 0.2 Å for Sr and 1.9 Å for Ti", "hse06_gap_eV": 3.53, "r2scan_rvv10_gap_without_spin_orbit_coupling_eV": 2.43, "spin_orbit_coupling_included": true, "bare_ionisation_energy_eV": 4.86, "bare_electron_affinity_eV": 1.32}, "film": {"formula": "BaHBr", "space_group": "P4/nmm", "lattice_lengths_A": [4.518, 4.518, 7.338], "face": "(001)", "cells_in_the_ending": 1, "outer_planes_before_relaxing": "Br, Ba at 1.1 Å, H₂ at 2.5 Å", "on_the_relaxed_bare_face": "each element's outermost atom lies at a depth of 0.0 Å for Br, 1.3 Å for Ba and 2.8 Å for H", "note": "The lattice lengths are the unstrained crystal's, and the bare levels the strained film's.", "hse06_gap_eV": 4.08, "r2scan_rvv10_gap_without_spin_orbit_coupling_eV": 3.44, "spin_orbit_coupling_included": true, "bare_ionisation_energy_eV": 6.44, "bare_electron_affinity_eV": 2.36}, "fit": "4 cells of BaHBr(001) on 5 of Sr₂TiO₄(001), with [010] along [2-10], in 75.3 Å² and 177 atoms; the film is strained by −4.0% and −4.0% in the plane and +5.3% along its normal", "values": {"valence_offset_eV": -1.28, "conduction_offset_eV": -0.74, "work_of_separation_J_per_m2": 0.27, "shortest_distance_across_A": 3.37, "interface_dipole_eV": 0.3, "alignment": "staggered (type II), with the lower conduction edge in BaHBr and the higher valence edge in Sr₂TiO₄"}, "standard_errors": {}, "definitions": {"valence_offset_eV": "The film's valence edge less the substrate's.", "conduction_offset_eV": "The film's conduction edge less the substrate's.", "work_of_separation_J_per_m2": "The energy to part the interface into two relaxed slabs, with the film still strained.", "shortest_distance_across_A": "The shortest distance between an atom of the substrate and one of the film.", "interface_dipole_eV": "How far joining raises the film's levels against the substrate's, from where a common vacuum level puts them."}, "search": ["the learned potential PET-MAD, with D3's dispersion, relaxed 32 placings, and has a work of separation of 0.37 J/m² for this one", "Sr₂TiO₄ ends, before relaxing and in one cell of its face, in SrO, TiO₂ at 2.0 Å", "BaHBr ends, before relaxing and in one cell of its face, in Br, Ba at 1.1 Å, H₂ at 2.5 Å"], "other_endings": [], "bonding": "shortest distance across 3.37 Å (Br–O, the film's atom first); contacts within 1.17 times their covalent radii and 0.7 Å of both atoms' shortest: Br–Sr 5.3 per nm² at 3.44–3.45 Å, Ba–Sr 1.3 per nm² at 4.52 Å", "structure": {"cell_A": [[3.881, 7.763, 0.0], [-7.763, 3.881, 0.0], [0.0, 0.0, 53.76]], "symbols": "O Sr Ti O O Sr O O Sr Ti O O Sr O O Sr Ti O O Sr O O Sr Ti O O Sr O O Sr Ti O O Sr O O Sr Ti O O Sr O O Sr Ti O O Sr O O Sr Ti O O Sr O O Sr Ti O O Sr O O Sr Ti O O Sr O O Sr Ti O O Sr O O Sr Ti O O Sr O O Sr Ti O O Sr O O Sr Ti O O Sr O O Sr Ti O O Sr O Br Ba H H Ba Br Br Ba H H Ba Br Br Ba H H Ba Br Br Ba H H Ba Br Br Ba H H Ba Br Br Ba H H Ba Br Br Ba H H Ba Br Br Ba H H Ba Br Br Ba H H Ba Br Br Ba H H Ba Br Br Ba H H Ba Br Br Ba H H Ba Br", "substrate_atoms": 105, "positions_from_the_learned_potential_A": [[-3.89, 3.88, 6.58], [-1.94, 5.83, 6.75], [-3.88, 3.89, 8.52], [-1.94, 3.88, 8.54], [-3.88, 5.82, 8.53], [-1.94, 5.82, 10.38], [-3.89, 3.88, 10.54], [-1.94, 5.82, 12.85], [-3.88, 3.88, 13.01], [-1.94, 5.82, 14.84], [-3.88, 5.82, 14.84], [-1.94, 3.88, 14.84], [-3.88, 3.88, 16.67], [-1.94, 5.82, 16.83], [-3.88, 3.86, 19.12], [-1.94, 5.83, 19.3], [-3.87, 3.88, 21.15], [-1.94, 3.88, 21.1], [-3.88, 5.83, 21.12], [-1.96, 5.82, 22.95], [0.0, 7.76, 23.14], [-3.89, 7.76, 6.58], [-1.94, 9.71, 6.75], [-3.88, 7.77, 8.52], [-1.94, 7.76, 8.54], [-3.88, 9.7, 8.53], [-1.94, 9.71, 10.38], [-3.89, 7.76, 10.54], [-1.94, 9.7, 12.85], [-3.88, 7.76, 13.01], [-1.94, 9.7, 14.84], [-3.88, 9.7, 14.84], [-1.94, 7.76, 14.84], [-3.88, 7.76, 16.67], [-1.94, 9.7, 16.83], [-3.87, 7.76, 19.13], [-1.93, 9.7, 19.3], [-3.88, 7.77, 21.15], [-1.94, 7.76, 21.16], [-3.88, 9.7, 21.1], [-1.94, 9.72, 22.95], [-3.84, 3.93, 23.07], [3.87, 7.76, 6.58], [-5.82, 5.83, 6.75], [-7.76, 3.89, 8.52], [-5.83, 3.88, 8.54], [-0.0, 1.94, 8.53], [-5.82, 5.82, 10.38], [3.88, 7.76, 10.54], [-5.82, 5.82, 12.85], [-7.76, 3.88, 13.01], [-5.82, 5.82, 14.84], [0.0, 1.94, 14.84], [-5.82, 3.88, 14.84], [-7.76, 3.88, 16.67], [-5.82, 5.82, 16.83], [-3.88, 11.64, 19.13], [-5.82, 5.82, 19.3], [-3.88, 11.63, 21.15], [-5.81, 3.88, 21.13], [0.0, 1.92, 21.13], [-5.82, 5.82, 22.89], [-3.93, 7.79, 23.07], [-0.01, 3.88, 6.58], [1.95, 5.83, 6.75], [0.0, 3.89, 8.52], [1.94, 3.88, 8.54], [-0.0, 5.82, 8.53], [1.94, 5.82, 10.38], [-0.0, 3.88, 10.54], [1.94, 5.82, 12.85], [0.0, 3.88, 13.01], [1.94, 5.82, 14.84], [0.0, 5.82, 14.84], [-5.82, 7.76, 14.84], [0.0, 3.88, 16.67], [1.94, 5.82, 16.83], [0.0, 3.88, 19.13], [1.93, 5.82, 19.3], [-0.01, 3.88, 21.15], [1.93, 3.88, 21.12], [-0.0, 5.82, 21.17], [1.94, 5.8, 22.95], [-3.83, 11.6, 23.07], [-0.01, 7.76, 6.58], [-1.94, 1.95, 6.75], [0.0, 7.77, 8.52], [1.94, 7.76, 8.54], [-0.0, 9.7, 8.53], [-1.94, 1.94, 10.38], [-0.0, 7.76, 10.54], [-1.94, 1.94, 12.85], [0.0, 7.76, 13.01], [-1.94, 1.94, 14.84], [-3.88, 1.94, 14.84], [1.94, 7.76, 14.84], [0.0, 7.76, 16.67], [-1.94, 1.94, 16.83], [0.0, 7.76, 19.16], [-1.94, 1.94, 19.3], [0.0, 7.76, 21.19], [1.94, 7.75, 21.17], [0.01, 9.7, 21.17], [-1.92, 1.93, 22.95], [-0.04, 3.83, 23.07], [-0.01, 7.75, 47.18], [-4.86, 2.9, 45.88], [-1.95, 8.72, 44.37], [-2.93, 1.93, 44.37], [-0.01, 7.75, 42.85], [-4.86, 2.9, 41.66], [-0.01, 7.75, 39.38], [-4.86, 2.9, 38.18], [-1.95, 8.72, 36.66], [-2.92, 1.93, 36.66], [-0.01, 7.75, 35.13], [-4.86, 2.9, 33.93], [-0.01, 7.75, 31.65], [-4.86, 2.88, 30.49], [-1.95, 8.7, 28.91], [-2.94, 1.92, 28.91], [-0.01, 7.75, 27.35], [-4.93, 2.92, 26.13], [-1.95, 3.87, 47.18], [-2.92, 6.78, 45.88], [-3.89, 4.84, 44.37], [-0.99, 5.81, 44.37], [-1.95, 3.87, 42.85], [-2.92, 6.78, 41.66], [-1.95, 3.87, 39.38], [-2.92, 6.78, 38.18], [-3.89, 4.84, 36.66], [-0.98, 5.81, 36.66], [-1.95, 3.87, 35.13], [-2.92, 6.78, 33.93], [-1.95, 3.87, 31.65], [-2.91, 6.78, 30.49], [-3.88, 4.82, 28.97], [-0.97, 5.81, 28.91], [-1.95, 3.87, 27.45], [-2.94, 6.72, 26.13], [-3.89, 9.69, 47.18], [-0.98, 0.96, 45.88], [1.93, 6.78, 44.37], [-6.81, 3.87, 44.37], [-3.9, 9.69, 42.85], [-0.98, 0.96, 41.66], [-3.89, 9.69, 39.38], [-0.98, 0.96, 38.18], [1.93, 6.78, 36.66], [-6.81, 3.87, 36.66], [-3.89, 9.69, 35.13], [-0.98, 0.96, 33.93], [-3.89, 9.69, 31.65], [-1.0, 0.96, 30.49], [1.92, 6.79, 28.91], [-6.82, 3.85, 28.97], [-3.89, 9.69, 27.45], [-0.97, 1.02, 26.13], [-5.83, 5.81, 47.18], [0.96, 4.84, 45.88], [-0.01, 2.9, 44.37], [-4.87, 7.75, 44.37], [-5.84, 5.81, 42.85], [0.96, 4.84, 41.66], [-5.83, 5.81, 39.38], [0.96, 4.84, 38.18], [-0.01, 2.9, 36.66], [-4.86, 7.75, 36.66], [-5.83, 5.81, 35.13], [0.96, 4.84, 33.93], [-5.83, 5.81, 31.65], [0.96, 4.86, 30.49], [-0.03, 2.92, 28.97], [-4.85, 7.76, 28.97], [-5.84, 5.81, 27.58], [1.03, 4.82, 26.13]], "relaxed_positions_A": [[-3.89, 3.88, 6.58], [-1.94, 5.83, 6.75], [-3.88, 3.89, 8.52], [-1.94, 3.88, 8.54], [-3.88, 5.82, 8.53], [-1.94, 5.82, 10.38], [-3.89, 3.88, 10.54], [-1.94, 5.82, 12.85], [-3.88, 3.88, 13.01], [-1.94, 5.82, 14.84], [-3.88, 5.82, 14.84], [-1.94, 3.88, 14.84], [-3.88, 3.88, 16.67], [-1.94, 5.82, 16.83], [-3.88, 3.88, 19.13], [-1.94, 5.82, 19.29], [-3.87, 3.88, 21.14], [-1.94, 3.88, 21.1], [-3.88, 5.83, 21.13], [-1.96, 5.83, 22.93], [-0.0, 7.76, 23.15], [-3.89, 7.76, 6.58], [-1.94, 9.71, 6.75], [-3.88, 7.77, 8.52], [-1.94, 7.76, 8.54], [-3.88, 9.7, 8.53], [-1.94, 9.71, 10.38], [-3.89, 7.76, 10.54], [-1.94, 9.7, 12.85], [-3.88, 7.76, 13.01], [-1.94, 9.7, 14.84], [-3.88, 9.7, 14.84], [-1.94, 7.76, 14.84], [-3.88, 7.76, 16.67], [-1.94, 9.7, 16.83], [-3.88, 7.76, 19.13], [-1.94, 9.71, 19.29], [-3.88, 7.77, 21.14], [-1.94, 7.76, 21.16], [-3.88, 9.7, 21.1], [-1.93, 9.72, 22.93], [-3.84, 3.92, 23.08], [3.87, 7.76, 6.58], [-5.82, 5.83, 6.75], [-7.76, 3.89, 8.52], [-5.83, 3.88, 8.54], [-0.0, 1.94, 8.53], [-5.82, 5.82, 10.38], [3.88, 7.76, 10.54], [-5.82, 5.82, 12.85], [-7.76, 3.88, 13.01], [-5.82, 5.82, 14.84], [0.0, 1.94, 14.84], [-5.82, 3.88, 14.84], [-7.76, 3.88, 16.67], [-5.82, 5.82, 16.83], [-3.89, 11.64, 19.13], [-5.82, 5.82, 19.28], [-3.88, 11.63, 21.14], [-5.81, 3.88, 21.13], [0.0, 1.93, 21.13], [-5.82, 5.82, 22.88], [-3.92, 7.81, 23.08], [-0.01, 3.88, 6.58], [1.95, 5.83, 6.75], [0.0, 3.89, 8.52], [1.94, 3.88, 8.54], [-0.0, 5.82, 8.53], [1.94, 5.82, 10.38], [-0.0, 3.88, 10.54], [1.94, 5.82, 12.85], [0.0, 3.88, 13.01], [1.94, 5.82, 14.84], [0.0, 5.82, 14.84], [-5.82, 7.76, 14.84], [0.0, 3.88, 16.67], [1.94, 5.82, 16.83], [0.0, 3.89, 19.13], [1.94, 5.82, 19.29], [-0.01, 3.88, 21.14], [1.93, 3.88, 21.13], [-0.0, 5.82, 21.16], [1.93, 5.81, 22.93], [-3.84, 11.6, 23.08], [-0.01, 7.76, 6.58], [-1.94, 1.95, 6.75], [0.0, 7.77, 8.52], [1.94, 7.76, 8.54], [-0.0, 9.7, 8.53], [-1.94, 1.94, 10.38], [-0.0, 7.76, 10.54], [-1.94, 1.94, 12.85], [0.0, 7.76, 13.01], [-1.94, 1.94, 14.84], [-3.88, 1.94, 14.84], [1.94, 7.76, 14.84], [0.0, 7.76, 16.67], [-1.94, 1.94, 16.83], [-0.0, 7.76, 19.16], [-1.94, 1.94, 19.29], [-0.0, 7.76, 21.16], [1.94, 7.76, 21.16], [0.0, 9.7, 21.16], [-1.93, 1.93, 22.93], [-0.04, 3.84, 23.08], [-0.01, 7.76, 47.08], [-4.86, 2.9, 45.77], [-1.95, 8.72, 44.27], [-2.93, 1.93, 44.27], [-0.01, 7.75, 42.75], [-4.86, 2.9, 41.56], [-0.01, 7.75, 39.28], [-4.86, 2.9, 38.07], [-1.95, 8.72, 36.55], [-2.92, 1.93, 36.55], [-0.01, 7.75, 35.03], [-4.86, 2.9, 33.83], [-0.01, 7.75, 31.55], [-4.86, 2.89, 30.35], [-1.94, 8.71, 28.83], [-2.94, 1.92, 28.83], [-0.01, 7.75, 27.23], [-4.92, 2.9, 26.11], [-1.95, 3.87, 47.08], [-2.92, 6.78, 45.77], [-3.89, 4.84, 44.27], [-0.99, 5.81, 44.27], [-1.95, 3.87, 42.75], [-2.92, 6.78, 41.56], [-1.95, 3.87, 39.28], [-2.92, 6.78, 38.07], [-3.89, 4.84, 36.55], [-0.98, 5.81, 36.55], [-1.95, 3.87, 35.03], [-2.92, 6.78, 33.83], [-1.95, 3.87, 31.55], [-2.91, 6.78, 30.35], [-3.89, 4.83, 28.86], [-0.97, 5.82, 28.83], [-1.95, 3.87, 27.34], [-2.92, 6.72, 26.11], [-3.89, 9.7, 47.08], [-0.98, 0.96, 45.77], [1.93, 6.78, 44.27], [-6.81, 3.87, 44.27], [-3.89, 9.69, 42.75], [-0.98, 0.96, 41.56], [-3.89, 9.69, 39.28], [-0.98, 0.96, 38.07], [1.93, 6.78, 36.55], [-6.8, 3.87, 36.55], [-3.89, 9.69, 35.03], [-0.98, 0.96, 33.83], [-3.89, 9.69, 31.55], [-1.0, 0.96, 30.35], [1.92, 6.8, 28.83], [-6.82, 3.87, 28.86], [-3.89, 9.69, 27.34], [-0.98, 1.02, 26.11], [-5.83, 5.81, 47.08], [0.96, 4.84, 45.77], [-0.01, 2.9, 44.27], [-4.87, 7.75, 44.27], [-5.84, 5.81, 42.75], [0.96, 4.84, 41.56], [-5.83, 5.81, 39.28], [0.96, 4.84, 38.07], [-0.01, 2.9, 36.55], [-4.86, 7.75, 36.55], [-5.83, 5.81, 35.03], [0.96, 4.84, 33.83], [-5.83, 5.81, 31.55], [0.96, 4.86, 30.35], [-0.01, 2.91, 28.86], [-4.85, 7.75, 28.86], [-5.83, 5.81, 27.4], [1.02, 4.84, 26.11]], "largest_force_eV_per_A": 0.056}, "run_times": ["structure search with the learned potential PET-MAD and D3 (177 atoms): 163 s on 16 vCPUs (AMD EPYC).", "r²SCAN+rVV10 potentials and edges of a bulk crystal in our DFT code, 2 runs (6 to 7 atoms): 4 s each on 16 vCPUs (AMD EPYC).", "HSE06 band edges of a bulk crystal in our DFT code, 2 runs (6 to 7 atoms): 5 s each on 16 vCPUs (AMD EPYC).", "r²SCAN+rVV10 relaxation of a slab in our DFT code, 3 runs (72 to 177 atoms): 28 to 570 s each on 16 vCPUs (AMD EPYC, Intel Xeon).", "r²SCAN+rVV10 single point of a slab in our DFT code, 3 runs (72 to 177 atoms): 51 to 548 s each on 16 vCPUs (AMD EPYC, Intel Xeon)."]}